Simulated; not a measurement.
{"title": "Diffusion of Li through ordered Ti₂CN, as an interstitial", "series": ["Guests in ordered Ti₂CN, between the sites", "Li in conducting nitrides, between the sites"], "method": "Plane-wave PAW DFT in our DFT code, in a neutral periodic cell of the ideal crystal, of fixed size, at 0 K, with no zero-point energy or spin–orbit coupling. The learned potential PET-OMat-S 1.0 proposed starting structures, and gives none of the values. r²SCAN relaxed them with quicker settings: a 2×2×2 k-mesh, a smearing of 0.2 eV, coarser grids, larger cores for a host's late metals, and plane waves that fade out around 390 eV. r²SCAN's energies are single points at those structures, on a 6×6×6 mesh (interpolated from a coarser one) with that cutoff at 510 eV and a search for lower electronic and magnetic states, and are extrapolated from a smearing of 0.1 eV to none. PBEsol, RPBE and optB86b-vdW gave single points on the coarse mesh, with spin only where r²SCAN has moments and with those structures stretched to each one's own lattice, and take r²SCAN's correction for the mesh.", "search": "The potential found 10 forms and tried 26 paths between them. r²SCAN then made 8 relaxations, screened the saddles that could matter by single points, and made 3 climbing-image elastic bands, from bent starts. No saddle's vibrations were calculated. The search lets the guest push out a host atom that stays near, but adds no other defect to the ideal crystal. This is diffusion through the perfect lattice, while in a real film grain boundaries are often much faster.", "definitions": "The migration barrier is the highest saddle of the lowest path found on which the guest can travel without end, over the defect's lowest form. The highest saddle over the guest's own element is the solution energy plus the barrier. The guest comes from body-centred cubic Li. The host's formation energy takes its carbon from diamond. A relaxation volume is by how much the defect would swell the crystal at a fixed shape (which the bulk modulus also assumes), and directions are on the conventional cell's three axes.", "known_errors": "Interstitials' barriers in compounds haven't been checked against measurements. In tests, a final mesh 1.6 times as dense moved 9 barriers by 0.01 eV on average (0.4% of their size, and 0.03 eV at most), and 21 vacancies' formation energies by 0.03 eV on average (1.4% of their size, and 0.13 eV at most). Cells of twice the size moved 14 barriers by 0.09 eV on average (3.0% of their size, and 0.39 eV at most), and 12 vacancies' formation energies by 0.07 eV on average (2.3% of their size, and 0.29 eV at most). VASP in our DFT code's place moved 7 barriers by 0.01 eV on average (0.3% of their size, and 0.02 eV at most), and 4 vacancies' formation energies by 0.01 eV on average (0.3% of their size, and 0.02 eV at most). The search can miss a lower path or form. Of 53 routes that a test searched again, twice as hard and with other potentials, 4 ended with a saddle or a resting form over 0.1 eV lower, and 2 with one that much higher, by up to 23% of the barrier. ", "host": {"name": "ordered Ti₂CN", "structure": "rock salt with C and N in the γ-LiFeO₂ order, as a model of the random alloy", "space_group": "I4_1/amd (141)", "r²SCAN lattice constants, Å": [4.272, 4.272, 8.582], "r²SCAN bulk modulus, GPa": 280, "supercell": "128 sites, at least 12.08 Å from their images", "formation energy, eV per atom": {"r²SCAN": -1.54, "PBEsol": -1.47, "RPBE": -1.24, "optB86b-vdW": -1.49}, "r²SCAN mean Bader charges, e": {"Ti": 1.83, "C": -1.9, "N": -1.76}}, "values": {"migration barrier, eV": {"r²SCAN": 1.49, "PBEsol": 1.49, "RPBE": 1.35, "optB86b-vdW": 1.47}, "solution energy, eV": {"r²SCAN": 4.05, "PBEsol": 4.04, "RPBE": 3.97, "optB86b-vdW": 3.97}, "highest saddle over the guest's own element, eV": {"r²SCAN": 5.54, "PBEsol": 5.53, "RPBE": 5.32, "optB86b-vdW": 5.44}, "directions": "That barrier is for travel along [1 0 0] or any equivalent.", "migration barrier in all three dimensions, eV": {"r²SCAN": 1.57, "PBEsol": 1.58, "RPBE": 1.43, "optB86b-vdW": 1.55}, "agreement": "r²SCAN, PBEsol, RPBE and optB86b-vdW put the migration barrier from 1.35 to 1.49 eV, a spread of 9% of r²SCAN's value."}, "rates": {"about": "Each is log₁₀ of a rate in s⁻¹, as ν exp(−E/kT) with that functional's energy. ν is 15 THz, the frequency in a sine-shaped well of the limiting hop's r²SCAN height, length and mass. That leaves out the entropy and the number of equivalent hops, which can add two or more decades, and an error of 0.1 eV is 0.75 decades at 400 °C.", "one interstitial's passages over the highest saddle": {"100 °C": {"r²SCAN": -6.9, "PBEsol": -7.0, "RPBE": -5.1, "optB86b-vdW": -6.7}, "400 °C": {"r²SCAN": 2.0, "PBEsol": 2.0, "RPBE": 3.1, "optB86b-vdW": 2.2}, "800 °C": {"r²SCAN": 6.2, "PBEsol": 6.2, "RPBE": 6.8, "optB86b-vdW": 6.3}}}, "the lowest form, in r²SCAN": {"form": "The guest lies off the sites, 1.78 Å from the nearest.", "guest's nearest atoms' distances, Å": {"N": [1.81, 1.81], "C": [1.92, 1.92], "Ti": [2.05, 2.05, 2.12, 2.12]}, "guest's Bader charge, e": 0.77, "guest's Bader volume, Å³": 2.0, "guest's moment, μB": 0.0, "relaxation volume, Å³": 8.6, "atoms around the guest (x y z from it, Å)": "N 1.08 -0.96 1.08; N -1.08 -0.96 -1.08; C -1.07 1.19 1.07; C 1.07 1.19 -1.07; Ti -1.24 -1.06 1.24; Ti 1.24 -1.06 -1.24; Ti 1.16 1.35 1.15; Ti -1.16 1.35 -1.16; Ti 1.07 -3.08 1.05; Ti -1.07 -3.08 -1.05; C -1.08 -3.10 1.08; C 1.08 -3.10 -1.08"}, "the highest saddle, in r²SCAN": {"on a hop in which": "the guest moves 2.14 Å", "guest's nearest atoms' distances, Å": {"N": [1.64], "C": [1.79], "Ti": [1.88, 2.01]}, "guest's Bader charge, e": 0.79, "guest's Bader volume, Å³": 2.1, "guest's moment, μB": 0.0, "relaxation volume, Å³": 11.1, "atoms around the guest (x y z from it, Å)": "N -1.33 0.00 -0.97; C 1.10 0.00 1.40; Ti 1.49 0.00 -1.13; Ti -1.27 0.00 1.56; C 1.05 -2.06 -0.86; C 1.05 2.06 -0.86; Ti -1.14 -2.12 -0.91; Ti -1.14 2.13 -0.91; Ti 1.05 -2.09 1.27; Ti 1.05 2.09 1.27; N -1.11 -2.10 1.31; N -1.11 2.10 1.31; N 1.08 0.00 -3.06; Ti -1.16 0.00 -3.04; Ti -3.31 0.00 -0.85; N 3.33 0.00 -0.87; Ti 3.22 0.00 1.37"}, "path": {"about": "Energies here are r²SCAN's with the quicker settings, over form A, which is the lowest with the final ones. These hops can be repeated without end, and each round advances the guest by 2.14 Å along [1 0 0] on average.", "forms": {"A": {"energy, eV": 0.0, "form": "The guest lies off the sites, 1.78 Å from the nearest."}}, "hops": [{"from": "A", "to": "A", "in which": "the guest moves 2.14 Å", "top, eV": 1.5}]}, "run_times": ["r²SCAN relaxation of the perfect supercell, in our DFT code (128 atoms): 63 s on 16 vCPUs (AMD EPYC).", "r²SCAN single points at the full cutoff, on the fine mesh with a search for lower electronic states, and on the coarse mesh, in our DFT code (128 atoms): 909 s on 16 vCPUs (AMD EPYC).", "single points in PBEsol, RPBE, optB86b-vdW, in our DFT code (128 atoms): 143 s on 8 vCPUs (AMD EPYC).", "relaxations of a reference crystal or molecule in each functional, in our DFT code, 10 runs (2 to 8 atoms): 4 to 119 s each on 8 vCPUs (AMD EPYC).", "a search for forms and paths with the learned potential PET-OMat-S 1.0, which only proposes structures (129 atoms): 352 s on 8 vCPUs (Intel Xeon).", "a stretch of the search for the lowest path, which is many r²SCAN relaxations and elastic bands, in our DFT code (129 atoms): 83 s on one H100.", "r²SCAN single points at the full cutoff, on the fine mesh with a search for lower electronic states, and on the coarse mesh, in our DFT code, 3 runs (129 atoms): 38 to 44 s each on one H100.", "single points in PBEsol, RPBE, optB86b-vdW, in our DFT code (129 atoms): 30 s on one H100."]}